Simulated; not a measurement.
{"formula": "Cm(NO3)(OH)2", "space_group": "P2_1", "property": "magnetic ordering temperature, exchange couplings and magnons", "method": {"name": "r²SCAN+rVV10 fit to collinear orders' energies, with a classical Monte Carlo", "program": "The DFT code and UppASD 6.0.2", "known_error": "Our tests had too few crystals with such spins to give its error."}, "notes": ["These values belong to the calculated collinear order, which may well not be the real one, and another order would have others.", "The couplings are from the energies of collinear orders, with the relaxed crystal held. 16 runs were made, in cells of up to 36 atoms. The k-meshes have 27 to 54 points.", "The Curie–Weiss temperature is much rougher than an ordering temperature, and can have the wrong sign where couplings compete.", "With the same couplings, quantum spins S would have mean-field and Curie–Weiss temperatures (S + 1)/S times as large as these classical ones.", "The remaining notes are on the crystal's structure and ground state.", "Nearly all the compounds of Cm from which the hull is built are copies of like elements' compounds, so a missing competing phase is likelier than usual.", "The gap in r²SCAN+rVV10 is typically 20 to 30% too narrow, by our tests.", "With spin–orbit coupling a gap in r²SCAN+rVV10 is usually too narrow, so it needn't be nearer the real one than the gap without.", "r²SCAN+rVV10 can choose the wrong magnetic order, or give one to a crystal that really has none."], "caution": "Some of these results are doubtful; see the notes after them.", "values": {"neel_temperature_K": null}, "structure": {"cell": {"a": 6.284, "b": 3.801, "c": 7.671, "beta": 98.02}, "sites": [["Cm", "2a", 0.233, 0, 0.4017], ["N", "2a", 0.2804, 0.3877, 0.0621], ["H", "2a", 0.1077, 0.9947, 0.7644], ["H", "2a", 0.3356, 0.4795, 0.6904], ["O", "2a", 0.0281, 0.0021, 0.6467], ["O", "2a", 0.158, 0.1272, 0.065], ["O", "2a", 0.3139, 0.527, 0.9252], ["O", "2a", 0.3717, 0.502, 0.2105], ["O", "2a", 0.3769, 0.4936, 0.5736]], "relaxed_in": "r²SCAN+rVV10", "starting_structure": "a guess, made by putting other elements into another crystal's structure, with its cell estimated from like compounds, by learned potentials and a fit to DFT's volumes"}, "ground_state": {"method": "r²SCAN+rVV10", "program": "dft", "energy_above_hull_meV_per_atom": 0, "magnetic_order": "antiferromagnetic"}, "notes_on_the_results": {"notes": ["Because of the f moments of Cm, none of the figures below is given as a value.", "They are fitted to E = −Σ J e·e over pairs of unit vectors, so a positive J favours parallel spins. There are 7 couplings, out to 7.7 Å, which take in those of longer bonds. Of the couplings, 2 are too small to tell from none, and taken as none. The fit has no separate term for 5 bonds within that reach, the shortest at 6.68 Å, so their couplings are either missing or taken in by others. The model lacks a coupling between spins two steps apart along a row of neighbours, at 7.6 Å, which no order in a merely doubled cell can show. The fit misses the energies by 0.00 meV per spin, where those energies span 6.2 meV per spin. The spins are Cm 7.0 μB, by the orders' net moments. Spin–orbit coupling is left out, and the functional describes the f moments of Cm badly, so what follows may be far from the truth.", "The chief couplings in meV, each with the first atom's number of such neighbours and how their spins lie: Cm–Cm −1.69 (2 at 3.80 Å, opposed), −1.88 (2 at 3.96 Å, half opposed), −0.94 (2 at 3.96 Å, half opposed), 0.00 (2 at 6.72 Å, half opposed), −0.01 (2 at 7.34 Å, opposed).", "All of one atom's couplings add up to: Cm +3.41 meV. In such a sum each counts as positive where it favours this order. In the model, parallel spins lie 6.2 meV per spin above this order, with the structure held.", "Cooled in UppASD, the model ends in a spiral or canted state, 0.58 meV per spin below this order. That gain is 25.4% of the cooled state's energy. In that state the Cm–Cm pairs at 3.96 Å that are parallel in this order have a mean cosine of −0.43, and the Cm–Cm pairs at 3.96 Å that are opposed in this order have a mean cosine of −0.43.", "In a classical Monte Carlo (UppASD) the cooled state orders at 5.1 K, against 18 K in mean field. That state isn't the collinear order that was calculated. In one direction its order has next to no stiffness, since its layers or chains are hardly coupled or since couplings cancel, and a lone layer or chain of such spins never quite orders. So the Monte Carlo's figure is only an estimate: the temperature at which the order spreads across the finite sample that was simulated, or across one of its layers. Whether and where the real crystal orders would depend on its anisotropy and on quantum fluctuations, which are left out. The Curie–Weiss temperature is −35 K for these classical spins."]}, "run_times": {"this_property": ["r²SCAN+rVV10 single point, 15 runs (spin-polarised): from 32 s (36 atoms, 30 k-points) to 82 s (36 atoms, 36 k-points) on 16 vCPUs (Intel Xeon), summing to 13 min.", "r²SCAN+rVV10 single point (18 atoms, 54 k-points, spin-polarised): 76 s on 4 vCPUs (Intel Xeon).", "UppASD, classical Heisenberg Monte Carlo temperature scan with the model's ground state (4 spins and 20 couplings per cell, supercells of some thousands of spins): 47 s on 16 vCPUs (AMD EPYC).", "Together these used 3.8 vCPU-hours."]}}